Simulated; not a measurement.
{"material": "P6/mmm YSi₂(10-10) on F-43m SiC(110)", "family": "metals on semiconductors and insulators", "design": {"substrate": "SiC", "film": "YSi2 P6/mmm", "fit": 1}, "method": "One abrupt interface between two stoichiometric slabs in vacuum, at 0 K, with the film strained to the substrate. Indices are on the axes of each space group's standard setting. Each crystal was relaxed beforehand in r²SCAN+rVV10 in VASP. The learned potential PET-MAD ranked its faces and endings, and with D3 chose the arrangement, and but for magnetic metals and some other magnets set the film's thinning and inner displacements and each slab's far face, which DFT holds as they are. r²SCAN+rVV10 in our DFT code (PAW, 480 eV, dipole correction) relaxed up to 6 Å on each side of the interface, and the same atoms of each slab alone, for up to three pairs of endings. The values are those of the pair with the highest work of separation less the cost of its two cuts, which is the potential's less what the bare slabs gain in DFT. Band edges are those of the unstrained bulk crystals in HSE06, plus any spin–orbit shift from r²SCAN in VASP, lined up by the atoms' potentials in each slab's middle, and followed to the interface along any field there.", "check_against_measurements": {"summary": "The barriers were compared with published measurements on 249 pairs, whatever face was measured and with a pair's two barriers related by its measured gap, and were 0.45 eV off for electrons and 0.53 for holes (root mean square), with the largest misses on wide gaps. Their differences between two substrates under one metal beat predicting none, though for electrons only narrowly without the gaps of over 5 eV, but those between two metals on one substrate didn't: they were 0.44 eV off against 0.38, though 70% of those measured at 0.2 eV or more had the right sign. The works were compared with those of 62 pairs, mostly from liquid drops on ceramics or glass and then raised by 28% (the median by which the solid metals' calculated surface energies exceed their liquids' measured surface tensions), and were 0.76 J/m² too high on average, most of all on nitrides, SiC and diamond, and their differences were worse than predicting none (1.04 against 0.54 J/m²). The dipole is unchecked. Where two metals' barriers were calculated to differ by 0.65 eV or more, the measured difference was typically a third of that, so a ranking of metals is the calculation's, and may not hold in real contacts. The 25 electron barriers that were calculated at 0.6 eV or less, with 1.5 eV or more for holes, were 0.5 eV too low on average. About a fifth of the library was added after this comparison: most of its magnets, ordered alloys and semimetals, every crystal of over 24 atoms, and those with Pr, Nd or a noble gas. Eleven electron barriers with those metals, seven of them Cr's, were then 0.77 eV off, or 0.43 without Cr on BN, which was 2.2 eV too low. Three more were stopped unfinished.", "properties": {"electron barrier": {"bar": "missed, with an error in a change of substrate of 0.63 eV, against a bar of 0.40 and 1.31 for predicting no change", "least_change_taken_as_resolved": "0.65 eV"}, "hole barrier": {"bar": "missed, with an error in a change of substrate of 0.80 eV, against a bar of 0.40 and 1.71 for predicting no change", "least_change_taken_as_resolved": "0.8 eV"}}, "failed": {"a barrier's change between two metals on one substrate": "an error of 0.44 eV, against a bar of 0.40 and 0.38 for predicting no change", "work of separation": "an error in a change of 1.04 J/m², against a bar of 0.45 and 0.54 for predicting no change"}}, "known_limit": "Against measurements of liquid metals on crystals with a gap, this method's works of separation did worse than predicting no change. They are those of ideal, clean faces, and can be many times the measured ones, above all on diamond, SiC and nitrides. Our DFT code often warns that a k-mesh, which is shifted off Γ, lacks the crystal's symmetry. For 107 bulk crystals with that warning, the HSE06 gaps were within 0.1 eV of VASP's. Its effect on the slabs is untested.", "warnings": ["Nothing tests how far the two crystals would react in time, or whether this interface could be grown. Other faces, endings or oxygen contents can give very different values."], "caution": "Some of these results are doubtful; see the notes after them.", "substrate": {"formula": "SiC", "space_group": "F-43m", "lattice_lengths_A": [4.35, 4.35, 4.35], "face": "(110)", "cells_in_the_ending": 1, "outer_planes_before_relaxing": "SiC, SiC at 1.5 Å", "on_the_relaxed_bare_face": "each element's outermost atom lies at a depth of 0.0 Å for C and 0.2 Å for Si", "hse06_gap_eV": 2.22, "r2scan_rvv10_gap_without_spin_orbit_coupling_eV": 1.68, "spin_orbit_coupling_included": false, "bare_ionisation_energy_eV": 6.72, "bare_electron_affinity_eV": 4.49}, "film": {"formula": "YSi2", "space_group": "P6/mmm", "lattice_lengths_A": [4.067, 4.067, 3.975], "face": "(10-10)", "cells_in_the_ending": 1, "outer_planes_before_relaxing": "Si, Y at 1.2 Å, Si at 2.3 Å", "on_the_relaxed_bare_face": "each element's outermost atom lies at a depth of 0.0 Å for Si and 1.1 Å for Y", "note": "The lattice lengths are the unstrained crystal's, and the bare levels the strained film's.", "bare_work_function_eV": 4.58}, "fit": "5 cells of YSi₂(10-10) on 6 of SiC(110), with [1-21-6] along [001], in 80.3 Å² and 204 atoms; the film is strained by +2.1% and −2.7% in the plane and +0.3% along its normal", "values": {"electron_barrier_eV": 0.55, "hole_barrier_eV": 1.67, "work_of_separation_J_per_m2": 2.32, "shortest_distance_across_A": 1.84, "interface_dipole_eV": -0.47}, "standard_errors": {}, "definitions": {"electron_barrier_eV": "The substrate's conduction edge less the Fermi level.", "hole_barrier_eV": "The Fermi level less the substrate's valence edge.", "work_of_separation_J_per_m2": "The energy to part the interface into two relaxed slabs, with the film still strained.", "shortest_distance_across_A": "The shortest distance between an atom of the substrate and one of the film.", "interface_dipole_eV": "How far joining raises the film's levels against the substrate's, from where a common vacuum level puts them."}, "search": ["the learned potential PET-MAD, with D3's dispersion, relaxed 32 placings, and has a work of separation of 2.21 J/m² for this one", "SiC ends, before relaxing and in one cell of its face, in SiC, SiC at 1.5 Å", "YSi₂ ends, before relaxing and in one cell of its face, in Si, Y at 1.2 Å, Si at 2.3 Å"], "other_endings": [], "bonding": "shortest distance across 1.84 Å (Si–C, the film's atom first); contacts within 1.17 times their covalent radii and 0.7 Å of both atoms' shortest: Si–C 5.0 per nm² at 1.84–1.95 Å, Si–Si 2.5 per nm² at 2.34–2.57 Å, Y–C 2.5 per nm² at 2.47–2.61 Å, Y–Si 5.0 per nm² at 2.96–3.14 Å", "structure": {"cell_A": [[0.0, 8.701, 0.0], [-9.228, 0.0, 0.0], [0.0, 0.0, 44.8]], "symbols": "Si C Si C Si C Si C Si C Si C Si C Si C Si C Si C Si C Si C Si C Si C Si C Si C Si C Si C Si C Si C Si C Si C Si C Si C Si C Si C Si C Si C Si C Si C Si C Si C Si C Si C Si C Si C Si C Si C Si C Si C Si C Si C Si C Si C Si C Si C Si C Si C Si C Si C Si C Si C Si C Si C Si C Si C Si C Si C Si C Si C Si C Si C Si C Si C Si C Si C Si C Si C Si C Si C Si C Si C Si Y Si Si Y Si Si Y Si Si Y Si Si Y Si Si Y Si Si Y Si Si Y Si Si Y Si Si Y Si Si Y Si Si Y Si Si Y Si Si Y Si Si Y Si Si Y Si Si Y Si Si Y Si Si Y Si Si Y Si", "substrate_atoms": 144, "positions_from_the_learned_potential_A": [[-4.62, 1.95, 6.97], [-6.15, 1.13, 6.73], [-6.15, 0.0, 8.2], [-4.62, 3.29, 8.24], [-4.62, 2.17, 9.81], [-6.15, 1.08, 9.78], [-6.15, 0.0, 11.32], [-4.62, 3.27, 11.33], [-4.61, 2.18, 12.86], [-6.15, 1.09, 12.86], [-6.15, 0.0, 14.4], [-4.61, 3.26, 14.4], [-4.61, 2.18, 15.94], [-6.15, 1.09, 15.94], [-6.15, 0.0, 17.48], [-4.61, 3.26, 17.48], [-4.61, 2.18, 19.01], [-6.15, 1.1, 19.0], [-6.16, 0.01, 20.52], [-4.6, 3.26, 20.56], [-4.6, 2.18, 22.13], [-6.15, 1.12, 22.04], [-6.23, 0.05, 23.54], [-4.6, 3.25, 23.63], [-4.62, 6.3, 6.97], [-6.15, 5.48, 6.73], [-6.15, 4.35, 8.2], [-4.62, 7.64, 8.24], [-4.62, 6.52, 9.81], [-6.15, 5.43, 9.78], [-6.15, 4.35, 11.32], [-4.62, 7.62, 11.33], [-4.61, 6.53, 12.86], [-6.15, 5.44, 12.86], [-6.15, 4.35, 14.4], [-4.61, 7.61, 14.4], [-4.61, 6.53, 15.94], [-6.15, 5.44, 15.94], [-6.15, 4.35, 17.48], [-4.61, 7.61, 17.48], [-4.61, 6.52, 19.01], [-6.15, 5.44, 19.01], [-6.14, 4.34, 20.53], [-4.62, 7.62, 20.54], [-4.64, 6.55, 22.07], [-6.16, 5.45, 22.06], [-6.08, 4.33, 23.56], [-4.67, 7.64, 23.66], [-1.54, 1.95, 6.97], [-3.08, 1.13, 6.73], [-3.08, 0.0, 8.2], [-1.54, 3.29, 8.24], [-1.54, 2.17, 9.81], [-3.08, 1.08, 9.78], [-3.08, 0.0, 11.32], [-1.54, 3.27, 11.33], [-1.54, 2.18, 12.86], [-3.08, 1.09, 12.86], [-3.08, 0.0, 14.4], [-1.54, 3.26, 14.4], [-1.54, 2.18, 15.94], [-3.08, 1.09, 15.94], [-3.08, 0.0, 17.48], [-1.54, 3.26, 17.48], [-1.54, 2.17, 19.0], [-3.08, 1.08, 19.02], [-3.07, 8.69, 20.55], [-1.55, 3.26, 20.54], [-1.54, 2.13, 22.06], [-3.08, 1.05, 22.12], [-3.04, 8.61, 23.63], [-1.53, 3.3, 23.46], [-1.54, 6.3, 6.97], [-3.08, 5.48, 6.73], [-3.08, 4.35, 8.2], [-1.54, 7.64, 8.24], [-1.54, 6.52, 9.81], [-3.08, 5.43, 9.78], [-3.08, 4.35, 11.32], [-1.54, 7.62, 11.33], [-1.54, 6.53, 12.86], [-3.08, 5.44, 12.86], [-3.08, 4.35, 14.4], [-1.54, 7.61, 14.4], [-1.54, 6.53, 15.94], [-3.08, 5.44, 15.94], [-3.08, 4.35, 17.48], [-1.54, 7.61, 17.48], [-1.54, 6.53, 19.02], [-3.08, 5.44, 19.01], [-3.08, 4.36, 20.55], [-1.53, 7.61, 20.57], [-1.52, 6.55, 22.15], [-3.09, 5.5, 22.08], [-3.1, 4.31, 23.53], [-1.52, 7.57, 23.71], [-7.69, 1.95, 6.97], [-0.0, 1.13, 6.73], [-0.0, 0.0, 8.2], [-7.69, 3.29, 8.24], [-7.69, 2.17, 9.81], [-0.0, 1.08, 9.78], [-0.0, 0.0, 11.32], [-7.69, 3.27, 11.33], [-7.69, 2.18, 12.86], [0.0, 1.09, 12.86], [-9.23, 0.0, 14.4], [-7.69, 3.26, 14.4], [-7.69, 2.18, 15.94], [-9.23, 1.09, 15.94], [-9.23, 0.0, 17.48], [-7.69, 3.26, 17.48], [-7.69, 2.18, 19.01], [-0.0, 1.09, 19.01], [-9.23, 8.7, 20.54], [-7.7, 3.27, 20.55], [-7.7, 2.19, 22.07], [-9.22, 1.09, 22.09], [-0.0, 8.69, 23.64], [-7.65, 3.25, 23.7], [-7.69, 6.3, 6.97], [-0.0, 5.48, 6.73], [-0.0, 4.35, 8.2], [-7.69, 7.64, 8.24], [-7.69, 6.52, 9.81], [-0.0, 5.43, 9.78], [-0.0, 4.35, 11.32], [-7.69, 7.62, 11.33], [-7.69, 6.53, 12.86], [0.0, 5.44, 12.86], [-9.23, 4.35, 14.4], [-7.69, 7.61, 14.4], [-7.69, 6.53, 15.94], [-9.23, 5.44, 15.94], [-9.23, 4.35, 17.48], [-7.69, 7.61, 17.48], [-7.69, 6.52, 19.0], [-0.0, 5.44, 19.01], [-0.01, 4.35, 20.55], [-7.69, 7.62, 20.52], [-7.7, 6.51, 22.02], [-9.22, 5.44, 22.09], [-0.01, 4.35, 23.62], [-7.7, 7.62, 23.5], [-8.71, 3.0, 38.07], [-5.94, 3.87, 36.99], [-5.0, 1.26, 35.79], [-6.86, 2.12, 34.59], [-4.09, 2.99, 33.39], [-6.86, 2.12, 32.27], [-8.7, 2.99, 31.1], [-5.95, 3.9, 29.95], [-4.87, 1.42, 28.78], [-6.79, 2.17, 27.5], [-4.43, 3.4, 26.14], [-7.55, 1.72, 24.91], [-3.18, 4.74, 38.07], [-0.4, 5.61, 36.99], [-8.69, 3.0, 35.79], [-1.32, 3.86, 34.59], [-7.78, 4.73, 33.39], [-1.32, 3.86, 32.27], [-3.16, 4.73, 31.1], [-0.39, 5.54, 29.96], [-8.68, 2.96, 28.8], [-1.42, 3.8, 27.67], [-8.11, 4.39, 26.38], [-1.53, 3.22, 25.34], [-6.87, 6.48, 38.07], [-4.09, 7.35, 36.99], [-3.16, 4.74, 35.79], [-5.01, 5.6, 34.59], [-2.24, 6.47, 33.39], [-5.01, 5.6, 32.27], [-6.85, 6.47, 31.1], [-4.13, 7.36, 29.97], [-3.25, 4.83, 28.68], [-4.94, 5.85, 27.4], [-1.9, 6.38, 25.95], [-5.03, 6.2, 24.95], [-1.33, 8.22, 38.07], [-7.78, 0.39, 36.99], [-6.85, 6.48, 35.79], [-8.7, 7.34, 34.59], [-5.93, 8.21, 33.39], [-8.7, 7.34, 32.27], [-1.32, 8.21, 31.1], [-7.71, 0.37, 29.91], [-6.87, 6.45, 28.65], [-8.47, 7.2, 27.07], [-5.67, 8.51, 26.57], [-7.4, 6.66, 25.04], [-5.02, 1.25, 38.07], [-2.24, 2.13, 36.99], [-1.31, 8.22, 35.79], [-3.16, 0.38, 34.59], [-0.4, 1.25, 33.39], [-3.16, 0.38, 32.27], [-5.01, 1.25, 31.1], [-2.2, 2.11, 30.0], [-1.15, 8.0, 28.77], [-3.0, 0.27, 27.71], [-0.28, 1.11, 26.83], [-2.9, 1.14, 25.6]], "relaxed_positions_A": [[-4.62, 1.95, 6.97], [-6.15, 1.13, 6.73], [-6.15, 0.0, 8.2], [-4.62, 3.29, 8.24], [-4.62, 2.17, 9.81], [-6.15, 1.08, 9.78], [-6.15, 0.0, 11.32], [-4.62, 3.27, 11.33], [-4.61, 2.18, 12.86], [-6.15, 1.09, 12.86], [-6.15, 0.0, 14.4], [-4.61, 3.26, 14.4], [-4.61, 2.18, 15.94], [-6.15, 1.09, 15.94], [-6.15, 0.0, 17.48], [-4.61, 3.26, 17.48], [-4.61, 2.18, 19.02], [-6.15, 1.1, 19.01], [-6.15, 0.01, 20.53], [-4.6, 3.26, 20.57], [-4.6, 2.18, 22.14], [-6.15, 1.12, 22.05], [-6.23, 0.06, 23.57], [-4.6, 3.25, 23.63], [-4.62, 6.3, 6.97], [-6.15, 5.48, 6.73], [-6.15, 4.35, 8.2], [-4.62, 7.64, 8.24], [-4.62, 6.52, 9.81], [-6.15, 5.43, 9.78], [-6.15, 4.35, 11.32], [-4.62, 7.62, 11.33], [-4.61, 6.53, 12.86], [-6.15, 5.44, 12.86], [-6.15, 4.35, 14.4], [-4.61, 7.61, 14.4], [-4.61, 6.53, 15.94], [-6.15, 5.44, 15.94], [-6.15, 4.35, 17.48], [-4.61, 7.61, 17.48], [-4.61, 6.52, 19.01], [-6.15, 5.43, 19.01], [-6.14, 4.34, 20.54], [-4.62, 7.62, 20.54], [-4.64, 6.55, 22.07], [-6.16, 5.44, 22.07], [-6.09, 4.32, 23.59], [-4.67, 7.64, 23.64], [-1.54, 1.95, 6.97], [-3.08, 1.13, 6.73], [-3.08, 0.0, 8.2], [-1.54, 3.29, 8.24], [-1.54, 2.17, 9.81], [-3.08, 1.08, 9.78], [-3.08, 0.0, 11.32], [-1.54, 3.27, 11.33], [-1.54, 2.18, 12.86], [-3.08, 1.09, 12.86], [-3.08, 0.0, 14.4], [-1.54, 3.26, 14.4], [-1.54, 2.18, 15.94], [-3.08, 1.09, 15.94], [-3.08, 0.0, 17.48], [-1.54, 3.26, 17.48], [-1.54, 2.18, 19.01], [-3.07, 1.08, 19.02], [-3.07, 8.69, 20.56], [-1.55, 3.26, 20.55], [-1.54, 2.14, 22.08], [-3.08, 1.06, 22.12], [-3.04, 8.61, 23.65], [-1.54, 3.31, 23.49], [-1.54, 6.3, 6.97], [-3.08, 5.48, 6.73], [-3.08, 4.35, 8.2], [-1.54, 7.64, 8.24], [-1.54, 6.52, 9.81], [-3.08, 5.43, 9.78], [-3.08, 4.35, 11.32], [-1.54, 7.62, 11.33], [-1.54, 6.53, 12.86], [-3.08, 5.44, 12.86], [-3.08, 4.35, 14.4], [-1.54, 7.61, 14.4], [-1.54, 6.53, 15.94], [-3.08, 5.44, 15.94], [-3.08, 4.35, 17.48], [-1.54, 7.61, 17.48], [-1.54, 6.53, 19.03], [-3.08, 5.44, 19.02], [-3.08, 4.36, 20.57], [-1.53, 7.61, 20.58], [-1.52, 6.54, 22.16], [-3.09, 5.5, 22.1], [-3.1, 4.33, 23.58], [-1.52, 7.57, 23.73], [-7.69, 1.95, 6.97], [-0.0, 1.13, 6.73], [-0.0, 0.0, 8.2], [-7.69, 3.29, 8.24], [-7.69, 2.17, 9.81], [-0.0, 1.08, 9.78], [-0.0, 0.0, 11.32], [-7.69, 3.27, 11.33], [-7.69, 2.18, 12.86], [0.0, 1.09, 12.86], [-9.23, 0.0, 14.4], [-7.69, 3.26, 14.4], [-7.69, 2.18, 15.94], [-9.23, 1.09, 15.94], [-9.23, 0.0, 17.48], [-7.69, 3.26, 17.48], [-7.69, 2.18, 19.01], [-0.0, 1.09, 19.01], [-9.23, 8.7, 20.55], [-7.7, 3.27, 20.56], [-7.7, 2.18, 22.08], [-9.23, 1.08, 22.1], [0.01, 8.67, 23.65], [-7.66, 3.23, 23.72], [-7.69, 6.3, 6.97], [-0.0, 5.48, 6.73], [-0.0, 4.35, 8.2], [-7.69, 7.64, 8.24], [-7.69, 6.52, 9.81], [-0.0, 5.43, 9.78], [-0.0, 4.35, 11.32], [-7.69, 7.62, 11.33], [-7.69, 6.53, 12.86], [0.0, 5.44, 12.86], [-9.23, 4.35, 14.4], [-7.69, 7.61, 14.4], [-7.69, 6.53, 15.94], [-9.23, 5.44, 15.94], [-9.23, 4.35, 17.48], [-7.69, 7.61, 17.48], [-7.69, 6.52, 19.0], [-0.0, 5.44, 19.02], [-0.01, 4.35, 20.56], [-7.69, 7.62, 20.53], [-7.7, 6.51, 22.04], [-9.21, 5.44, 22.1], [-0.0, 4.36, 23.67], [-7.69, 7.61, 23.52], [-8.8, 3.0, 38.11], [-6.03, 3.87, 37.03], [-5.09, 1.27, 35.83], [-6.94, 2.13, 34.64], [-4.18, 3.0, 33.43], [-6.94, 2.13, 32.32], [-8.79, 3.0, 31.14], [-6.02, 3.91, 30.05], [-4.91, 1.44, 28.82], [-6.81, 2.18, 27.57], [-4.48, 3.45, 26.09], [-7.68, 1.7, 24.92], [-3.26, 4.74, 38.11], [-0.49, 5.61, 37.03], [-8.78, 3.01, 35.83], [-1.41, 3.87, 34.64], [-7.87, 4.74, 33.43], [-1.41, 3.87, 32.32], [-3.25, 4.74, 31.14], [-0.53, 5.54, 30.04], [-8.75, 2.98, 28.86], [-1.51, 3.85, 27.67], [-8.18, 4.4, 26.43], [-1.58, 3.18, 25.35], [-6.96, 6.48, 38.11], [-4.18, 7.35, 37.03], [-3.25, 4.75, 35.83], [-5.1, 5.61, 34.64], [-2.33, 6.48, 33.43], [-5.1, 5.61, 32.32], [-6.94, 6.48, 31.14], [-4.17, 7.36, 30.0], [-3.36, 4.78, 28.75], [-5.13, 5.76, 27.57], [-2.03, 6.4, 26.01], [-4.98, 6.27, 24.99], [-1.42, 8.22, 38.11], [-7.87, 0.39, 37.03], [-6.94, 6.49, 35.83], [-8.79, 7.35, 34.64], [-6.02, 8.22, 33.43], [-8.79, 7.35, 32.32], [-1.41, 8.22, 31.14], [-7.8, 0.39, 30.02], [-7.04, 6.47, 28.73], [-8.53, 7.23, 27.05], [-5.76, 8.46, 26.66], [-7.39, 6.6, 25.03], [-5.11, 1.26, 38.11], [-2.33, 2.13, 37.03], [-1.4, 8.23, 35.83], [-3.25, 0.39, 34.64], [-0.49, 1.26, 33.43], [-3.25, 0.39, 32.32], [-5.1, 1.26, 31.14], [-2.28, 2.12, 30.03], [-1.19, 7.99, 28.8], [-3.05, 0.24, 27.73], [-0.33, 1.13, 26.91], [-2.95, 1.15, 25.63]], "largest_force_eV_per_A": 0.031}, "notes_on_the_results": {"warnings": ["Alone, the slab of SiC has states deep in its gap, as a face that isn't fully reconstructed does. Its bare levels, the dipole and the work may therefore be far from a real surface's, and so may the line-up where the crystals hardly bond.", "The joined cell has rearranged, moving an atom of Si in YSi₂ by 1.6 Å, and another search could end elsewhere."]}, "run_times": ["structure search with the learned potential PET-MAD and D3 (204 atoms): 421 s on 16 vCPUs (Intel Xeon).", "r²SCAN+rVV10 potentials and edges of a bulk crystal in our DFT code (2 atoms): 6 s on 16 vCPUs (Intel Xeon).", "HSE06 band edges of a bulk crystal in our DFT code (2 atoms): 8 s on 16 vCPUs (Intel Xeon).", "r²SCAN+rVV10 relaxation of a slab in our DFT code, 3 runs (60 to 204 atoms): 61 to 486 s each on 16 vCPUs (Intel Xeon).", "r²SCAN+rVV10 single point of a slab in our DFT code, 3 runs (60 to 204 atoms): 78 to 328 s each on 16 vCPUs (Intel Xeon)."]}